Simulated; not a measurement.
{"material": "Fm-3m CaO(100) on I4/mmm OsAl₂(001)", "family": "junctions of semiconductors and insulators", "design": {"substrate": "OsAl2", "film": "CaO", "fit": 1}, "method": "One abrupt interface between two stoichiometric slabs in vacuum, at 0 K, with the film strained to the substrate. Indices are on the axes of each space group's standard setting. Each crystal was relaxed beforehand in r²SCAN+rVV10 in VASP. The learned potential PET-MAD ranked its faces and endings, and with D3 chose the arrangement, and but for magnetic metals and some other magnets set the film's thinning and inner displacements and each slab's far face, which DFT holds as they are. r²SCAN+rVV10 in our DFT code (PAW, 480 eV, dipole correction) relaxed up to 6 Å on each side of the interface, and the same atoms of each slab alone, for up to three pairs of endings. The values are those of the pair with the highest work of separation less the cost of its two cuts, which is the potential's less what the bare slabs gain in DFT. Band edges are those of the unstrained bulk crystals in HSE06, plus any spin–orbit shift from r²SCAN in VASP, lined up by the atoms' potentials in each slab's middle, and followed to the interface along any field there.", "check_against_measurements": {"summary": "The valence offsets were compared with published measurements on 103 pairs, whatever face was measured, and the conduction offsets on 40, many of them derived from measured gaps. They were 0.91 and 0.93 eV off (root mean square). Half of the valence offsets were within 0.38 eV, but 19 missed by over 1 eV, and the worst by 3.9 eV. Sorted afterwards, those with a face that is said to be made neutral by a partly filled plane, or with a warning of a field, did no better than predicting no change, and those with a gap of over 6 eV were about 1.2 eV off. The work and the dipole are unchecked. About a fifth of the library was added after this comparison: most of its magnets, ordered alloys and semimetals, every crystal of over 24 atoms, and those with Pr, Nd or a noble gas.", "properties": {"valence offset": {"bar": "missed, with a mean error in a change of 0.92 eV, against a bar of 0.35 and 1.76 for predicting no change", "least_change_taken_as_resolved": "0.95 eV"}, "conduction offset": {"bar": "missed, with a mean error in a change of 0.70 eV, against a bar of 0.35 and 1.42 for predicting no change", "least_change_taken_as_resolved": "0.95 eV"}}}, "known_limit": "Our DFT code often warns that a k-mesh, which is shifted off Γ, lacks the crystal's symmetry. For 107 bulk crystals with that warning, the HSE06 gaps were within 0.1 eV of VASP's. Its effect on the slabs is untested.", "warnings": ["Nothing tests how far the two crystals would react in time, or whether this interface could be grown. Other faces, endings or oxygen contents can give very different values."], "caution": "Some of these results are doubtful; see the notes after them.", "substrate": {"formula": "OsAl2", "space_group": "I4/mmm", "lattice_lengths_A": [3.149, 3.149, 8.285], "face": "(001)", "cells_in_the_ending": 1, "outer_planes_before_relaxing": "Al, Os at 1.3 Å, Al at 2.7 Å", "on_the_relaxed_bare_face": "each element's outermost atom lies at a depth of 0.0 Å for Al and 1.3 Å for Os", "hse06_gap_eV": 1.03, "r2scan_rvv10_gap_without_spin_orbit_coupling_eV": 0.5, "spin_orbit_coupling_included": true, "bare_ionisation_energy_eV": 3.87, "bare_electron_affinity_eV": 2.84}, "film": {"formula": "CaO", "space_group": "Fm-3m", "lattice_lengths_A": [4.793, 4.793, 4.793], "face": "(100)", "cells_in_the_ending": 1, "outer_planes_before_relaxing": "CaO, CaO at 2.4 Å", "on_the_relaxed_bare_face": "each element's outermost atom lies at a depth of 0.0 Å for Ca and 0.0 Å for O", "note": "The lattice lengths are the unstrained crystal's, and the bare levels the strained film's.", "hse06_gap_eV": 5.31, "r2scan_rvv10_gap_without_spin_orbit_coupling_eV": 4.16, "spin_orbit_coupling_included": false, "bare_ionisation_energy_eV": 5.5, "bare_electron_affinity_eV": 0.19}, "fit": "4 cells of CaO(100) on 5 of OsAl₂(001), with [01-1] along [2-10], in 49.6 Å² and 154 atoms; the film is strained by +3.9% and +3.9% in the plane and −1.6% along its normal", "values": {"valence_offset_eV": -4.61, "conduction_offset_eV": -0.34, "work_of_separation_J_per_m2": 0.87, "shortest_distance_across_A": 1.97, "interface_dipole_eV": -2.98, "alignment": "staggered (type II), with the lower conduction edge in CaO and the higher valence edge in OsAl₂"}, "standard_errors": {"valence_offset_eV": 0.09, "conduction_offset_eV": 0.09, "interface_dipole_eV": 0.09}, "definitions": {"valence_offset_eV": "The film's valence edge less the substrate's.", "conduction_offset_eV": "The film's conduction edge less the substrate's.", "work_of_separation_J_per_m2": "The energy to part the interface into two relaxed slabs, with the film still strained.", "shortest_distance_across_A": "The shortest distance between an atom of the substrate and one of the film.", "interface_dipole_eV": "How far joining raises the film's levels against the substrate's, from where a common vacuum level puts them.", "standard_errors": "Rough allowances for tied endings, a field in a slab, charge in r²SCAN's bands or a semimetal's gap on the k-mesh. They aren't statistical, and leave out the method's own error."}, "search": ["the learned potential PET-MAD, with D3's dispersion, relaxed 32 placings, and has a work of separation of 1.08 J/m² for this one", "OsAl₂ ends, before relaxing and in one cell of its face, in Al, Os at 1.3 Å, Al at 2.7 Å", "CaO ends, before relaxing and in one cell of its face, in CaO, CaO at 2.4 Å"], "other_endings": [], "bonding": "shortest distance across 1.97 Å (O–Al, the film's atom first); contacts within 1.17 times their covalent radii and 0.7 Å of both atoms' shortest: O–Al 8.1 per nm² at 1.97–2.03 Å, Ca–Al 2.0 per nm² at 2.67 Å, Ca–Os 2.0 per nm² at 3.21 Å", "structure": {"cell_A": [[3.149, 6.298, 0.0], [-6.298, 3.149, 0.0], [0.0, 0.0, 56.0]], "symbols": "Al Os Al Al Os Al Al Os Al Al Os Al Al Os Al Al Os Al Al Os Al Al Os Al Al Os Al Al Os Al Al Os Al Al Os Al Al Os Al Al Os Al Al Os Al Al Os Al Al Os Al Al Os Al Al Os Al Al Os Al Al Os Al Al Os Al Al Os Al Al Os Al Al Os Al Al Os Al Al Os Al Al Os Al Al Os Al Al Os Al Ca O Ca O Ca O Ca O Ca O Ca O Ca O Ca O Ca O Ca O Ca O Ca O Ca O Ca O Ca O Ca O Ca O Ca O Ca O Ca O Ca O Ca O Ca O Ca O Ca O Ca O Ca O Ca O Ca O Ca O Ca O Ca O", "substrate_atoms": 90, "positions_from_the_learned_potential_A": [[-3.14, 3.15, 7.04], [-1.57, 4.72, 8.36], [-3.15, 3.15, 9.68], [-1.57, 4.72, 11.16], [-3.15, 3.15, 12.46], [-1.57, 4.72, 13.8], [-3.15, 3.15, 15.27], [-1.57, 4.72, 16.61], [-3.15, 3.15, 17.94], [-1.57, 4.72, 19.41], [-3.15, 3.15, 20.75], [-1.57, 4.72, 22.09], [-3.15, 3.15, 23.56], [-1.57, 4.72, 24.89], [-3.14, 3.18, 26.22], [-1.52, 4.71, 27.74], [-3.21, 3.2, 28.94], [-1.28, 4.98, 30.47], [-3.14, 6.3, 7.04], [-1.57, 7.87, 8.36], [-3.15, 6.3, 9.68], [-1.57, 7.87, 11.16], [-3.15, 6.3, 12.46], [-1.57, 7.87, 13.8], [-3.15, 6.3, 15.27], [-1.57, 7.87, 16.61], [-3.15, 6.3, 17.94], [-1.57, 7.87, 19.41], [-3.15, 6.3, 20.75], [-1.57, 7.87, 22.09], [-3.15, 6.3, 23.56], [-1.57, 7.87, 24.89], [-3.16, 6.27, 26.21], [-1.58, 7.87, 27.59], [-3.14, 6.2, 28.99], [-1.58, 7.79, 30.03], [-6.29, 3.15, 7.04], [-4.72, 4.72, 8.36], [-6.29, 3.15, 9.68], [-4.72, 4.72, 11.16], [-6.3, 3.15, 12.46], [-4.72, 4.72, 13.8], [-6.3, 3.15, 15.27], [-4.72, 4.72, 16.61], [-6.3, 3.15, 17.94], [-4.72, 4.72, 19.41], [-6.3, 3.15, 20.75], [-4.72, 4.72, 22.09], [-6.3, 3.15, 23.56], [-4.72, 4.72, 24.89], [3.12, 6.31, 26.22], [-4.8, 4.74, 27.72], [3.1, 6.27, 28.99], [-4.94, 4.57, 30.44], [0.01, 3.15, 7.04], [1.58, 4.72, 8.36], [0.0, 3.15, 9.68], [1.58, 4.72, 11.16], [0.0, 3.15, 12.46], [1.57, 4.72, 13.8], [0.0, 3.15, 15.27], [1.57, 4.72, 16.61], [0.0, 3.15, 17.94], [1.57, 4.72, 19.41], [0.0, 3.15, 20.75], [1.57, 4.72, 22.09], [0.0, 3.15, 23.56], [1.57, 4.72, 24.89], [-0.0, 3.16, 26.18], [1.57, 4.66, 27.74], [-0.01, 3.17, 29.16], [1.84, 4.52, 30.47], [0.01, 6.3, 7.04], [-1.57, 1.57, 8.36], [0.0, 6.3, 9.68], [-1.57, 1.58, 11.16], [0.0, 6.3, 12.46], [-1.57, 1.57, 13.8], [0.0, 6.3, 15.27], [-1.57, 1.57, 16.61], [0.0, 6.3, 17.94], [-1.57, 1.57, 19.41], [0.0, 6.3, 20.75], [-1.57, 1.57, 22.09], [0.0, 6.3, 23.56], [-1.57, 1.57, 24.89], [0.03, 6.29, 26.22], [-1.55, 1.64, 27.74], [0.09, 6.33, 28.95], [-1.82, 1.9, 30.46], [-0.84, 5.77, 48.96], [-3.2, 4.98, 48.94], [-3.2, 4.98, 46.64], [-0.84, 5.77, 46.64], [-0.84, 5.77, 44.29], [-3.2, 4.98, 44.29], [-3.2, 4.98, 41.93], [-0.84, 5.77, 41.93], [-0.84, 5.77, 39.57], [-3.2, 4.98, 39.57], [-3.2, 4.98, 37.21], [-0.84, 5.77, 37.21], [-0.9, 5.7, 34.92], [-3.2, 5.03, 34.85], [-3.17, 5.51, 32.54], [-0.98, 5.31, 32.41], [-2.42, 2.62, 48.96], [-1.63, 8.12, 48.94], [-1.63, 8.13, 46.64], [-2.42, 2.62, 46.64], [-2.41, 2.62, 44.29], [-1.63, 8.13, 44.29], [-1.63, 8.13, 41.93], [-2.41, 2.62, 41.93], [-2.41, 2.62, 39.57], [-1.63, 8.13, 39.57], [-1.63, 8.13, 37.21], [-2.41, 2.62, 37.21], [-2.36, 2.57, 34.9], [-1.61, 8.15, 34.78], [-4.54, 2.33, 32.55], [-2.18, 2.22, 32.41], [-3.99, 7.34, 48.96], [-0.05, 3.4, 48.94], [-0.05, 3.41, 46.64], [-3.99, 7.34, 46.64], [-3.99, 7.34, 44.29], [-0.05, 3.4, 44.29], [-0.05, 3.4, 41.93], [-3.99, 7.34, 41.93], [-3.99, 7.34, 39.57], [-0.05, 3.4, 39.57], [-0.05, 3.4, 37.21], [-3.99, 7.34, 37.21], [-4.02, 7.41, 34.91], [-0.06, 3.35, 34.88], [-0.1, 3.21, 32.54], [2.04, 4.34, 32.41], [-5.56, 4.19, 48.96], [1.52, 6.55, 48.94], [1.52, 6.56, 46.64], [-5.57, 4.19, 46.64], [-5.56, 4.19, 44.29], [1.52, 6.55, 44.29], [1.52, 6.55, 41.93], [-5.56, 4.19, 41.93], [-5.56, 4.19, 39.57], [1.52, 6.55, 39.57], [1.52, 6.55, 37.21], [-5.56, 4.19, 37.21], [-5.52, 4.24, 34.91], [1.48, 6.51, 34.85], [1.1, 6.32, 32.56], [-5.12, 4.44, 32.38]], "relaxed_positions_A": [[-3.14, 3.15, 7.04], [-1.57, 4.72, 8.36], [-3.15, 3.15, 9.68], [-1.57, 4.72, 11.16], [-3.15, 3.15, 12.46], [-1.57, 4.72, 13.8], [-3.15, 3.15, 15.27], [-1.57, 4.72, 16.61], [-3.15, 3.15, 17.94], [-1.57, 4.72, 19.41], [-3.15, 3.15, 20.75], [-1.57, 4.72, 22.09], [-3.15, 3.15, 23.56], [-1.57, 4.72, 24.89], [-3.14, 3.2, 26.26], [-1.47, 4.69, 27.77], [-3.22, 3.25, 28.93], [-1.19, 5.16, 30.58], [-3.14, 6.3, 7.04], [-1.57, 7.87, 8.36], [-3.15, 6.3, 9.68], [-1.57, 7.87, 11.16], [-3.15, 6.3, 12.46], [-1.57, 7.87, 13.8], [-3.15, 6.3, 15.27], [-1.57, 7.87, 16.61], [-3.15, 6.3, 17.94], [-1.57, 7.87, 19.41], [-3.15, 6.3, 20.75], [-1.57, 7.87, 22.09], [-3.15, 6.3, 23.56], [-1.57, 7.87, 24.89], [-3.16, 6.25, 26.26], [-1.57, 7.88, 27.58], [-3.09, 6.22, 28.96], [-1.56, 7.86, 30.02], [-6.29, 3.15, 7.04], [-4.72, 4.72, 8.36], [-6.29, 3.15, 9.68], [-4.72, 4.72, 11.16], [-6.3, 3.15, 12.46], [-4.72, 4.72, 13.8], [-6.3, 3.15, 15.27], [-4.72, 4.72, 16.61], [-6.3, 3.15, 17.94], [-4.72, 4.72, 19.41], [-6.3, 3.15, 20.75], [-4.72, 4.72, 22.09], [-6.3, 3.15, 23.56], [-4.72, 4.72, 24.89], [3.1, 6.31, 26.26], [-4.83, 4.78, 27.77], [3.08, 6.23, 28.96], [-5.08, 4.36, 30.57], [0.01, 3.15, 7.04], [1.58, 4.72, 8.36], [0.0, 3.15, 9.68], [1.58, 4.72, 11.16], [0.0, 3.15, 12.46], [1.57, 4.72, 13.8], [0.0, 3.15, 15.27], [1.57, 4.72, 16.61], [0.0, 3.15, 17.94], [1.57, 4.72, 19.41], [0.0, 3.15, 20.75], [1.57, 4.72, 22.09], [0.0, 3.15, 23.56], [1.57, 4.72, 24.89], [-0.0, 3.15, 26.16], [1.53, 4.63, 27.77], [-0.0, 3.17, 29.41], [1.99, 4.41, 30.57], [0.01, 6.3, 7.04], [-1.57, 1.57, 8.36], [0.0, 6.3, 9.68], [-1.57, 1.58, 11.16], [0.0, 6.3, 12.46], [-1.57, 1.57, 13.8], [0.0, 6.3, 15.27], [-1.57, 1.57, 16.61], [0.0, 6.3, 17.94], [-1.57, 1.57, 19.41], [0.0, 6.3, 20.75], [-1.57, 1.57, 22.09], [0.0, 6.3, 23.56], [-1.57, 1.57, 24.89], [0.05, 6.3, 26.26], [-1.52, 1.69, 27.78], [0.1, 6.37, 28.94], [-2.02, 2.06, 30.62], [-0.83, 5.66, 49.03], [-3.19, 4.87, 49.01], [-3.19, 4.87, 46.72], [-0.83, 5.66, 46.72], [-0.83, 5.66, 44.37], [-3.19, 4.87, 44.37], [-3.19, 4.87, 42.01], [-0.83, 5.66, 42.01], [-0.83, 5.66, 39.65], [-3.19, 4.87, 39.65], [-3.19, 4.87, 37.29], [-0.83, 5.66, 37.29], [-0.86, 5.62, 34.96], [-3.18, 4.9, 34.95], [-3.19, 5.04, 32.62], [-0.94, 5.42, 32.57], [-2.4, 2.51, 49.03], [-1.61, 8.01, 49.01], [-1.61, 8.02, 46.72], [-2.4, 2.51, 46.72], [-2.4, 2.51, 44.37], [-1.61, 8.02, 44.37], [-1.61, 8.02, 42.01], [-2.4, 2.51, 42.01], [-2.4, 2.51, 39.65], [-1.61, 8.02, 39.65], [-1.61, 8.02, 37.29], [-2.4, 2.51, 37.29], [-2.37, 2.48, 34.94], [-1.61, 8.03, 34.93], [-4.76, 1.87, 32.68], [-2.23, 2.25, 32.56], [-3.98, 7.23, 49.03], [-0.04, 3.29, 49.01], [-0.04, 3.3, 46.72], [-3.98, 7.23, 46.72], [-3.97, 7.23, 44.37], [-0.04, 3.29, 44.37], [-0.04, 3.29, 42.01], [-3.97, 7.23, 42.01], [-3.97, 7.23, 39.65], [-0.04, 3.29, 39.65], [-0.04, 3.29, 37.29], [-3.97, 7.23, 37.29], [-4.0, 7.26, 34.97], [-0.04, 3.27, 34.97], [-0.04, 3.2, 32.61], [2.2, 4.19, 32.57], [-5.55, 4.08, 49.03], [1.54, 6.44, 49.01], [1.54, 6.45, 46.72], [-5.55, 4.08, 46.72], [-5.55, 4.08, 44.37], [1.54, 6.44, 44.37], [1.54, 6.44, 42.01], [-5.55, 4.08, 42.01], [-5.55, 4.08, 39.65], [1.54, 6.44, 39.65], [1.54, 6.44, 37.29], [-5.55, 4.08, 37.29], [-5.53, 4.11, 34.96], [1.52, 6.43, 34.94], [1.38, 6.33, 32.62], [-5.3, 4.19, 32.56]], "largest_force_eV_per_A": 0.067}, "notes_on_the_results": {"warnings": ["The slab of OsAl₂ carries a field, by which its levels are put 0.13 eV higher at the interface than in its middle. The values are less sure for that.", "Alone, the slab of OsAl₂ has states deep in its gap, as a face that isn't fully reconstructed does. Its bare levels, the dipole and the work may therefore be far from a real surface's, and so may the line-up where the crystals hardly bond.", "The slab of CaO carries a field, by which its levels are put 0.59 eV lower at the interface than in its middle. The values are less sure for that.", "In the slab of CaO, the elements' potentials have shifted from the bulk's by amounts that differ by 0.26 eV, and their mean places its edges.", "The joined cell has next to no gap in r²SCAN, so the offsets depend on how the states there are filled."]}, "run_times": ["structure search with the learned potential PET-MAD and D3 (154 atoms): 230 s on 16 vCPUs (AMD EPYC).", "r²SCAN+rVV10 potentials and edges of a bulk crystal in our DFT code, 2 runs (2 to 3 atoms): 3 to 4 s each on 16 vCPUs (AMD EPYC).", "HSE06 band edges of a bulk crystal in our DFT code, 2 runs (2 to 3 atoms): 5 to 9 s each on 16 vCPUs (AMD EPYC).", "r²SCAN+rVV10 relaxation of a slab in our DFT code (154 atoms): 3,456 s on 16 vCPUs (Intel Xeon).", "r²SCAN+rVV10 single point of a slab in our DFT code (154 atoms): 2,561 s on 16 vCPUs (Intel Xeon).", "r²SCAN+rVV10 relaxation of a slab in our DFT code, 2 runs (64 to 90 atoms): 39 to 102 s each on 16 vCPUs (Intel Xeon).", "r²SCAN+rVV10 single point of a slab in our DFT code, 2 runs (64 to 90 atoms): 33 to 60 s each on 16 vCPUs (AMD EPYC, Intel Xeon)."]}